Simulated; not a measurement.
{"formula": "La2Pt6P3", "space_group": "I4_1/amd", "property": "plasma frequency and Fermi velocity", "method": {"name": "r²SCAN", "program": "The DFT code and BoltzTraP2 26.3.1", "known_error": "In our tests on 28 metals, its plasma frequencies missed the measured ones by 13% in the median and were mostly too high, most of all in the magnets Fe and FeSn, at 1.7 and 2.6 times the measured."}, "notes": ["BoltzTraP2 interpolated the bands from 990 irreducible k-points. The sums over the Fermi surface are at 300 K, without spin–orbit coupling. The plasma frequency is Drude's, unscreened. All electrons are taken to have one mean free path λ, which isn't calculated. Correlations that make electrons heavier are left out."], "values": {"plasma_frequency_eV": 3.18, "rms_fermi_velocity_1e5_m_per_s": 3.79, "resistivity_times_mean_free_path_1e-16_ohm_m2": 20.0, "lowest_plasma_frequency_eV": 1.1, "highest_plasma_frequency_eV": 3.82, "resistivity_times_mean_free_path_along_best_axis_1e-16_ohm_m2": 14.0, "resistivity_times_mean_free_path_along_worst_axis_1e-16_ohm_m2": 146}, "structure": {"origin_choice": 2, "cell": {"a": 4.168, "c": 46.158}, "sites": [["La", "8e", 0, 0.25, 0.1746], ["Pt", "8e", 0, 0.25, 0.1001], ["Pt", "8e", 0, 0.25, 0.2739], ["Pt", "8e", 0, 0.25, 0.7718], ["P", "4a", 0, 0.75, 0.125], ["P", "8e", 0, 0.25, 0.048]], "relaxed_in": "r²SCAN", "starting_structure": "a guess, made by putting other elements into another crystal's structure, and relaxing or resizing it with learned potentials"}, "ground_state": {"method": "r²SCAN", "program": "dft", "energy_above_hull_meV_per_atom": 17, "magnetic_order": "none"}, "notes_on_the_results": {"notes": ["The plasma frequency is 3.82 eV in the ab plane and 1.10 along c, with a root mean square of 3.18. On their own k-mesh, these sums have 0.49 states per eV and atom at the Fermi level.", "The resistivity times λ is 14.0 × 10⁻¹⁶ Ω m² in the ab plane and 146 along c, with a harmonic mean of 20.0."]}, "run_times": {"this_property": ["r²SCAN single point with band energies, 10 runs (22 atoms, 121 k-points): from 16 s (bands at 36 k-points) to 2.4 min (bands at 495 k-points) on 16 vCPUs, summing to 14 min.", "BoltzTraP2, band interpolation and Boltzmann transport, 5 runs (22 atoms): from 5 s (12 bands, 36 irreducible k-points) to 11 s (15 bands, 990 irreducible k-points) on 4 vCPUs (AMD EPYC), summing to 38 s.", "Together these used 3.8 vCPU-hours."]}}